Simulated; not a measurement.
{"material": "F-43m ScAuSn(100) on I4/mmm SnF₄(001)", "family": "junctions of semiconductors and insulators", "design": {"substrate": "SnF4", "film": "ScAuSn", "fit": 1}, "method": "One abrupt interface between two stoichiometric slabs in vacuum, at 0 K, with the film strained to the substrate. Indices are on the axes of each space group's standard setting. Each crystal was relaxed beforehand in r²SCAN+rVV10 in VASP. The learned potential PET-MAD ranked its faces and endings, and with D3 chose the arrangement, and but for magnetic metals and some other magnets set the film's thinning and inner displacements and each slab's far face, which DFT holds as they are. r²SCAN+rVV10 in our DFT code (PAW, 480 eV, dipole correction) relaxed up to 6 Å on each side of the interface, and the same atoms of each slab alone, for up to three pairs of endings. The values are those of the pair with the highest work of separation less the cost of its two cuts, which is the potential's less what the bare slabs gain in DFT. Band edges are those of the unstrained bulk crystals in HSE06, plus any spin–orbit shift from r²SCAN in VASP, lined up by the atoms' potentials in each slab's middle, and followed to the interface along any field there.", "check_against_measurements": {"summary": "The valence offsets were compared with published measurements on 103 pairs, whatever face was measured, and the conduction offsets on 40, many of them derived from measured gaps. They were 0.91 and 0.93 eV off (root mean square). Half of the valence offsets were within 0.38 eV, but 19 missed by over 1 eV, and the worst by 3.9 eV. Sorted afterwards, those with a face that is said to be made neutral by a partly filled plane, or with a warning of a field, did no better than predicting no change, and those with a gap of over 6 eV were about 1.2 eV off. The work and the dipole are unchecked. About a fifth of the library was added after this comparison: most of its magnets, ordered alloys and semimetals, every crystal of over 24 atoms, and those with Pr, Nd or a noble gas.", "properties": {"valence offset": {"bar": "missed, with a mean error in a change of 0.92 eV, against a bar of 0.35 and 1.76 for predicting no change", "least_change_taken_as_resolved": "0.95 eV"}, "conduction offset": {"bar": "missed, with a mean error in a change of 0.70 eV, against a bar of 0.35 and 1.42 for predicting no change", "least_change_taken_as_resolved": "0.95 eV"}}}, "known_limit": "Our DFT code often warns that a k-mesh, which is shifted off Γ, lacks the crystal's symmetry. For 107 bulk crystals with that warning, the HSE06 gaps were within 0.1 eV of VASP's. Its effect on the slabs is untested.", "warnings": ["Nothing tests how far the two crystals would react in time, or whether this interface could be grown. Other faces, endings or oxygen contents can give very different values."], "caution": "Some of these results are doubtful; see the notes after them.", "substrate": {"formula": "SnF4", "space_group": "I4/mmm", "lattice_lengths_A": [4.065, 4.065, 7.606], "face": "(001)", "cells_in_the_ending": 1, "outer_planes_before_relaxing": "F, SnF₂ at 1.9 Å", "on_the_relaxed_bare_face": "each element's outermost atom lies at a depth of 0.0 Å for F and 1.9 Å for Sn", "hse06_gap_eV": 5.54, "r2scan_rvv10_gap_without_spin_orbit_coupling_eV": 4.07, "spin_orbit_coupling_included": true, "bare_ionisation_energy_eV": 12.5, "bare_electron_affinity_eV": 6.96}, "film": {"formula": "ScAuSn", "space_group": "F-43m", "lattice_lengths_A": [6.45, 6.45, 6.45], "face": "(100)", "cells_in_the_ending": 2, "outer_planes_before_relaxing": "Au, Sc₂Sn₂ at 1.6 Å", "on_the_relaxed_bare_face": "each element's outermost atom lies at a depth of 0.0 Å for Au, 1.0 Å for Sn and 1.2 Å for Sc", "note": "The lattice lengths are the unstrained crystal's, and the bare levels the strained film's.", "hse06_gap_eV": 0.16, "r2scan_rvv10_gap_without_spin_orbit_coupling_eV": 0.22, "spin_orbit_coupling_included": true, "bare_ionisation_energy_eV": 3.96, "bare_electron_affinity_eV": 3.8}, "fit": "4 cells of ScAuSn(100) on 5 of SnF₄(001), with [01-1] along [120], in 82.6 Å² and 209 atoms; the film is strained by −0.4% and −0.4% in the plane and +0.5% along its normal", "values": {"valence_offset_eV": 5.48, "conduction_offset_eV": 0.09, "work_of_separation_J_per_m2": 1.53, "shortest_distance_across_A": 1.88, "interface_dipole_eV": -3.06, "alignment": "between types I and II, as the two conduction edges are nearly level"}, "standard_errors": {"valence_offset_eV": 0.2, "conduction_offset_eV": 0.2, "interface_dipole_eV": 0.2}, "definitions": {"valence_offset_eV": "The film's valence edge less the substrate's.", "conduction_offset_eV": "The film's conduction edge less the substrate's.", "work_of_separation_J_per_m2": "The energy to part the interface into two relaxed slabs, with the film still strained.", "shortest_distance_across_A": "The shortest distance between an atom of the substrate and one of the film.", "interface_dipole_eV": "How far joining raises the film's levels against the substrate's, from where a common vacuum level puts them.", "standard_errors": "Rough allowances for tied endings, a field in a slab, charge in r²SCAN's bands or a semimetal's gap on the k-mesh. They aren't statistical, and leave out the method's own error."}, "search": ["the learned potential PET-MAD, with D3's dispersion, relaxed 32 placings, and has a work of separation of 1.61 J/m² for this one", "SnF₄ ends, before relaxing and in one cell of its face, in F, SnF₂ at 1.9 Å", "ScAuSn(100) is made neutral by a partly filled outer plane, and ends, before relaxing and in 2 cells of its face, in Au, Sc₂Sn₂ at 1.6 Å"], "other_endings": [], "bonding": "shortest distance across 1.88 Å (Sc–F, the film's atom first); contacts within 1.17 times their covalent radii and 0.7 Å of both atoms' shortest: Sc–F 6.1 per nm² at 1.88–2.10 Å, Au–Sn 2.4 per nm² at 2.67–2.75 Å", "structure": {"cell_A": [[4.065, 8.129, 0.0], [-8.129, 4.065, 0.0], [0.0, 0.0, 56.0]], "symbols": "F Sn F F F F Sn F F F F Sn F F F F Sn F F F F Sn F F F F Sn F F F F Sn F F F F Sn F F F F Sn F F F F Sn F F F F Sn F F F F Sn F F F F Sn F F F F Sn F F F F Sn F F F F Sn F F F F Sn F F F F Sn F F F F Sn F F F F Sn F F F F Sn F F F F Sn F F F F Sn F F F F Sn F F F F Sn F F F Au Sc Sn Sc Sn Au Au Sc Sn Sc Sn Au Au Sc Sn Sc Sn Au Au Sc Sn Sc Sn Au Au Sc Sn Sc Sn Au Au Sc Sn Sc Sn Au Au Sc Sn Sc Sn Au Au Sc Sn Sc Sn Au Au Sc Sn Sc Sn Au Au Sc Sn Sc Sn Au Au Sc Sn Sc Sn Au Au Sc Sn Sc Sn Au Au Sc Sn Sc Sn Au Au Sc Sn Sc Sn Au", "substrate_atoms": 125, "positions_from_the_learned_potential_A": [[-4.08, 4.07, 7.04], [-4.07, 4.06, 8.92], [-4.07, 6.09, 8.9], [-2.04, 4.06, 8.9], [-0.0, 8.13, 10.81], [-2.03, 6.1, 10.94], [-2.03, 6.1, 12.83], [-2.03, 4.06, 12.83], [-4.06, 6.1, 12.83], [-2.03, 6.1, 14.73], [-4.06, 4.06, 14.73], [-4.06, 4.06, 16.63], [-4.06, 6.1, 16.63], [-2.03, 4.06, 16.63], [-0.0, 8.13, 18.53], [-2.03, 6.1, 18.54], [-2.03, 6.1, 20.44], [-2.03, 4.06, 20.44], [-4.06, 6.1, 20.44], [-2.06, 6.05, 22.34], [-4.08, 3.96, 22.49], [-4.14, 4.09, 24.4], [-3.92, 6.36, 24.3], [-1.96, 3.91, 24.49], [-2.91, 10.31, 26.9], [-4.08, 8.13, 7.04], [-4.07, 8.13, 8.92], [-4.07, 10.16, 8.9], [-2.04, 8.13, 8.9], [-4.07, 4.07, 10.81], [-2.03, 10.16, 10.94], [-2.03, 10.16, 12.83], [-2.03, 8.13, 12.83], [-4.06, 10.16, 12.83], [-2.03, 10.16, 14.73], [-4.06, 8.13, 14.73], [-4.06, 8.13, 16.63], [-4.06, 10.16, 16.63], [-2.03, 8.13, 16.63], [-4.06, 4.06, 18.53], [-2.03, 10.16, 18.54], [-2.03, 10.16, 20.44], [-2.03, 8.13, 20.44], [-4.06, 10.16, 20.44], [-2.1, 10.22, 22.34], [-4.08, 8.35, 22.38], [-4.15, 8.29, 24.26], [-4.57, 10.25, 24.65], [-2.28, 8.64, 24.79], [-2.38, 6.26, 26.59], [4.05, 8.13, 7.04], [4.06, 8.13, 8.92], [-0.0, 2.03, 8.9], [-6.1, 4.06, 8.9], [-4.07, 8.13, 10.81], [-6.1, 6.1, 10.94], [-6.1, 6.1, 12.83], [-6.1, 4.06, 12.83], [-0.0, 2.03, 12.83], [-6.1, 6.1, 14.73], [-8.13, 4.06, 14.73], [0.0, 0.0, 16.63], [-0.0, 2.03, 16.63], [-6.1, 4.06, 16.63], [-4.06, 8.13, 18.53], [-6.1, 6.1, 18.54], [-6.1, 6.1, 20.44], [-6.1, 4.06, 20.44], [-0.0, 2.03, 20.44], [-6.08, 6.09, 22.37], [-8.12, 4.07, 22.29], [3.84, 8.17, 24.15], [0.09, 2.04, 24.4], [-6.51, 3.84, 24.65], [-4.4, 8.07, 26.32], [-0.01, 4.07, 7.04], [-0.0, 4.06, 8.92], [-0.0, 6.09, 8.9], [2.03, 4.06, 8.9], [-0.0, 0.0, 10.81], [2.03, 6.1, 10.94], [2.03, 6.1, 12.83], [2.03, 4.06, 12.83], [-0.0, 6.1, 12.83], [2.03, 6.1, 14.73], [0.0, 4.06, 14.73], [-0.0, 4.06, 16.63], [-0.0, 6.1, 16.63], [2.03, 4.06, 16.63], [4.06, 8.13, 18.53], [2.03, 6.1, 18.54], [2.03, 6.1, 20.44], [2.03, 4.06, 20.44], [-0.0, 6.1, 20.44], [2.02, 6.12, 22.35], [0.02, 3.96, 22.17], [-0.05, 4.0, 24.04], [0.05, 5.92, 24.25], [1.97, 3.98, 24.36], [-0.71, 0.45, 26.19], [-0.01, 8.13, 7.04], [-0.0, 8.13, 8.92], [-0.0, 10.16, 8.9], [2.03, 8.13, 8.9], [-0.0, 4.07, 10.81], [-2.03, 2.03, 10.94], [-2.03, 2.03, 12.83], [2.03, 8.13, 12.83], [-4.06, 2.03, 12.83], [-2.03, 2.03, 14.73], [0.0, 8.13, 14.73], [-0.0, 8.13, 16.63], [-4.06, 2.03, 16.63], [2.03, 8.13, 16.63], [-0.0, 4.06, 18.53], [-2.03, 2.03, 18.54], [-2.03, 2.03, 20.44], [2.03, 8.13, 20.44], [-4.06, 2.03, 20.44], [-1.98, 2.08, 22.35], [-0.37, 8.21, 22.76], [-0.15, 8.11, 24.66], [-3.99, 2.02, 24.8], [1.92, 8.28, 24.07], [0.11, 4.11, 26.13], [-1.74, 5.77, 48.96], [2.19, 8.9, 47.68], [-0.64, 7.97, 47.9], [0.42, 4.7, 47.67], [-2.84, 3.58, 47.89], [-0.72, 2.73, 46.14], [1.31, 6.8, 46.14], [-2.76, 3.75, 44.54], [0.3, 4.76, 44.52], [-0.72, 7.81, 44.54], [-3.77, 6.8, 44.52], [-1.74, 5.78, 42.92], [-5.8, 7.81, 42.92], [2.33, 8.83, 41.3], [-0.72, 7.81, 41.3], [0.29, 4.76, 41.3], [-2.75, 3.75, 41.3], [-0.72, 2.73, 39.68], [1.31, 6.79, 39.68], [-2.75, 3.75, 38.06], [0.29, 4.76, 38.06], [-6.82, 5.78, 38.06], [2.33, 8.83, 38.06], [-1.74, 5.78, 36.44], [-5.8, 7.81, 36.44], [2.33, 8.83, 34.82], [-0.72, 7.81, 34.82], [0.29, 4.76, 34.82], [-4.79, 9.84, 34.82], [-0.72, 2.73, 33.2], [1.31, 6.79, 33.2], [-4.78, 9.84, 31.62], [0.3, 4.75, 31.54], [-0.74, 7.76, 31.66], [-3.78, 6.81, 31.52], [-1.78, 5.73, 29.96], [-5.79, 7.85, 29.89], [-3.6, 6.94, 27.86], [-6.77, 5.82, 28.35], [0.05, 4.49, 28.11], [-2.75, 3.62, 28.39], [0.94, 7.04, 26.93], [-3.78, 11.87, 48.96], [-3.9, 6.86, 47.68], [-6.74, 5.94, 47.9], [-1.61, 10.8, 47.67], [-4.87, 9.68, 47.89], [-2.75, 8.83, 46.14], [-4.79, 4.76, 46.14], [-4.79, 9.84, 44.54], [-1.73, 10.86, 44.52], [-6.82, 5.78, 44.54], [2.32, 8.83, 44.52], [-3.77, 11.88, 42.92], [0.29, 9.84, 42.92], [-3.77, 6.79, 41.3], [-6.82, 5.78, 41.3], [-1.74, 10.86, 41.3], [-4.79, 9.84, 41.3], [-2.75, 8.83, 39.68], [-4.79, 4.76, 39.68], [-4.79, 9.84, 38.06], [-1.74, 10.86, 38.06], [-0.72, 7.81, 38.06], [-3.77, 6.79, 38.06], [-3.77, 11.88, 36.44], [0.29, 9.84, 36.44], [-3.77, 6.79, 34.82], [-6.82, 5.78, 34.82], [-1.74, 10.86, 34.82], [-2.75, 3.75, 34.82], [-2.75, 8.83, 33.2], [-4.79, 4.76, 33.2], [-2.75, 3.75, 31.62], [-1.75, 10.85, 31.59], [-6.8, 5.81, 31.58], [2.33, 8.84, 31.59], [-3.81, 11.92, 29.96], [0.33, 9.83, 30.05], [-1.5, 0.97, 28.03], [-0.91, 7.94, 28.61], [-1.84, 10.79, 28.37], [2.85, 6.03, 28.48], [-4.82, 4.66, 26.92]], "relaxed_positions_A": [[-4.08, 4.07, 7.04], [-4.07, 4.06, 8.92], [-4.07, 6.09, 8.9], [-2.04, 4.06, 8.9], [-0.0, 8.13, 10.81], [-2.03, 6.1, 10.94], [-2.03, 6.1, 12.83], [-2.03, 4.06, 12.83], [-4.06, 6.1, 12.83], [-2.03, 6.1, 14.73], [-4.06, 4.06, 14.73], [-4.06, 4.06, 16.63], [-4.06, 6.1, 16.63], [-2.03, 4.06, 16.63], [0.0, 8.13, 18.53], [-2.03, 6.1, 18.54], [-2.03, 6.1, 20.44], [-2.03, 4.06, 20.44], [-4.06, 6.1, 20.44], [-2.05, 6.03, 22.32], [-4.1, 3.99, 22.51], [-4.14, 4.1, 24.42], [-3.93, 6.35, 24.19], [-1.96, 3.85, 24.47], [-2.96, 10.27, 26.92], [-4.08, 8.13, 7.04], [-4.07, 8.13, 8.92], [-4.07, 10.16, 8.9], [-2.04, 8.13, 8.9], [-4.07, 4.07, 10.81], [-2.03, 10.16, 10.94], [-2.03, 10.16, 12.83], [-2.03, 8.13, 12.83], [-4.06, 10.16, 12.83], [-2.03, 10.16, 14.73], [-4.06, 8.13, 14.73], [-4.06, 8.13, 16.63], [-4.06, 10.16, 16.63], [-2.03, 8.13, 16.63], [-4.06, 4.06, 18.53], [-2.03, 10.16, 18.54], [-2.03, 10.16, 20.44], [-2.03, 8.13, 20.44], [-4.06, 10.16, 20.44], [-2.1, 10.23, 22.33], [-4.09, 8.38, 22.38], [-4.14, 8.27, 24.27], [-4.59, 10.23, 24.62], [-2.26, 8.63, 24.71], [-2.4, 6.27, 26.45], [4.05, 8.13, 7.04], [4.06, 8.13, 8.92], [-0.0, 2.03, 8.9], [-6.1, 4.06, 8.9], [-4.07, 8.13, 10.81], [-6.1, 6.1, 10.94], [-6.1, 6.1, 12.83], [-6.1, 4.06, 12.83], [0.0, 2.03, 12.83], [-6.1, 6.1, 14.73], [-8.13, 4.06, 14.73], [0.0, 0.0, 16.63], [0.0, 2.03, 16.63], [-6.1, 4.06, 16.63], [-4.06, 8.13, 18.53], [-6.1, 6.1, 18.54], [-6.1, 6.1, 20.44], [-6.1, 4.06, 20.44], [0.0, 2.03, 20.44], [-6.08, 6.09, 22.34], [-8.11, 4.07, 22.31], [3.86, 8.15, 24.2], [0.15, 2.03, 24.39], [-6.48, 3.76, 24.62], [-4.41, 8.03, 26.29], [-0.01, 4.07, 7.04], [-0.0, 4.06, 8.92], [-0.0, 6.09, 8.9], [2.03, 4.06, 8.9], [-0.0, 0.0, 10.81], [2.03, 6.1, 10.94], [2.03, 6.1, 12.83], [2.03, 4.06, 12.83], [0.0, 6.1, 12.83], [2.03, 6.1, 14.73], [0.0, 4.06, 14.73], [0.0, 4.06, 16.63], [0.0, 6.1, 16.63], [2.03, 4.06, 16.63], [4.06, 8.13, 18.53], [2.03, 6.1, 18.54], [2.03, 6.1, 20.44], [2.03, 4.06, 20.44], [0.0, 6.1, 20.44], [2.0, 6.12, 22.33], [0.04, 3.94, 22.17], [-0.04, 4.0, 24.06], [-0.06, 5.92, 24.14], [1.97, 3.99, 24.32], [-0.73, 0.44, 26.17], [-0.01, 8.13, 7.04], [-0.0, 8.13, 8.92], [-0.0, 10.16, 8.9], [2.03, 8.13, 8.9], [-0.0, 4.07, 10.81], [-2.03, 2.03, 10.94], [-2.03, 2.03, 12.83], [2.03, 8.13, 12.83], [-4.06, 2.03, 12.83], [-2.03, 2.03, 14.73], [0.0, 8.13, 14.73], [0.0, 8.13, 16.63], [-4.06, 2.03, 16.63], [2.03, 8.13, 16.63], [0.0, 4.06, 18.53], [-2.03, 2.03, 18.54], [-2.03, 2.03, 20.44], [2.03, 8.13, 20.44], [-4.06, 2.03, 20.44], [-1.98, 2.09, 22.33], [-0.36, 8.2, 22.71], [-0.12, 8.09, 24.61], [-4.02, 2.03, 24.72], [1.95, 8.33, 24.0], [0.12, 4.18, 26.12], [-1.73, 5.76, 48.98], [2.21, 8.88, 47.7], [-0.63, 7.96, 47.93], [0.44, 4.68, 47.7], [-2.82, 3.57, 47.92], [-0.71, 2.72, 46.16], [1.32, 6.78, 46.16], [-2.74, 3.73, 44.57], [0.31, 4.75, 44.54], [-0.71, 7.8, 44.57], [-3.76, 6.78, 44.54], [-1.72, 5.76, 42.95], [-5.79, 7.8, 42.95], [2.34, 8.81, 41.33], [-0.71, 7.8, 41.33], [0.31, 4.75, 41.33], [-2.74, 3.73, 41.33], [-0.71, 2.71, 39.71], [1.33, 6.78, 39.71], [-2.74, 3.73, 38.09], [0.31, 4.75, 38.09], [-6.8, 5.76, 38.09], [2.34, 8.81, 38.09], [-1.72, 5.76, 36.46], [-5.79, 7.8, 36.46], [2.34, 8.81, 34.84], [-0.71, 7.8, 34.84], [0.31, 4.75, 34.84], [-4.77, 9.83, 34.84], [-0.71, 2.71, 33.22], [1.33, 6.78, 33.22], [-4.76, 9.82, 31.62], [0.32, 4.75, 31.56], [-0.72, 7.76, 31.66], [-3.77, 6.79, 31.54], [-1.76, 5.7, 29.98], [-5.77, 7.84, 29.9], [-3.51, 6.92, 27.82], [-6.78, 5.79, 28.4], [0.09, 4.48, 28.1], [-2.71, 3.61, 28.43], [0.9, 7.04, 26.94], [-3.76, 11.85, 48.98], [-3.89, 6.85, 47.7], [-6.73, 5.92, 47.93], [-1.59, 10.78, 47.7], [-4.85, 9.66, 47.92], [-2.74, 8.81, 46.16], [-4.77, 4.75, 46.16], [-4.77, 9.83, 44.57], [-1.72, 10.84, 44.54], [-6.8, 5.76, 44.57], [2.34, 8.82, 44.54], [-3.76, 11.86, 42.95], [0.31, 9.83, 42.95], [-3.76, 6.78, 41.33], [-6.8, 5.76, 41.33], [-1.72, 10.84, 41.33], [-4.77, 9.83, 41.33], [-2.74, 8.81, 39.71], [-4.77, 4.75, 39.71], [-4.77, 9.83, 38.09], [-1.72, 10.84, 38.09], [-0.71, 7.8, 38.09], [-3.76, 6.78, 38.09], [-3.76, 11.86, 36.46], [0.31, 9.83, 36.46], [-3.76, 6.78, 34.84], [-6.8, 5.76, 34.84], [-1.72, 10.84, 34.84], [-2.74, 3.73, 34.84], [-2.74, 8.81, 33.22], [-4.77, 4.75, 33.22], [-2.74, 3.74, 31.63], [-1.74, 10.85, 31.61], [-6.8, 5.79, 31.59], [2.34, 8.81, 31.6], [-3.8, 11.87, 29.98], [0.33, 9.84, 30.08], [-1.51, 0.91, 28.04], [-0.9, 7.92, 28.66], [-1.84, 10.76, 28.35], [2.92, 5.99, 28.44], [-4.82, 4.65, 26.95]], "largest_force_eV_per_A": 0.079}, "notes_on_the_results": {"warnings": ["The slab of ScAuSn carries a field, by which its levels are put 0.15 eV higher at the interface than in its middle. The values are less sure for that.", "ScAuSn's bare levels, and so the dipole, are those of its partly filled plane, and may be far from a real surface's. So may the line-up, where the crystals hardly bond.", "In r²SCAN's narrower gaps the two crystals' bands overlap, so charge that passes between them may make the offsets too small.", "The joined cell has rearranged, moving an atom of F in SnF₄ by 3.7 Å, and another search could end elsewhere.", "The crystals have begun to react or mix, and the values include that. These atoms have lost at least half of their shortest bonds to their own crystal, and are bonded to the other: 2 F of SnF₄ (from Sn to Sc)."]}, "run_times": ["structure search with the learned potential PET-MAD and D3 (209 atoms): 730 s on 16 vCPUs (Intel Xeon).", "r²SCAN+rVV10 potentials and edges of a bulk crystal in our DFT code, 2 runs (3 to 5 atoms): 4 to 5 s each on 16 vCPUs (AMD EPYC).", "HSE06 band edges of a bulk crystal in our DFT code, 2 runs (3 to 5 atoms): 6 to 10 s each on 16 vCPUs (AMD EPYC).", "r²SCAN+rVV10 relaxation of a slab in our DFT code, 3 runs (84 to 209 atoms): 158 to 2,342 s each on 16 vCPUs (Intel Xeon).", "r²SCAN+rVV10 single point of a slab in our DFT code (209 atoms): 350 s on 60 vCPUs (Intel Xeon).", "r²SCAN+rVV10 single point of a slab in our DFT code, 2 runs (84 to 125 atoms): 164 to 220 s each on 16 vCPUs (Intel Xeon)."]}